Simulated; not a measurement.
{"formula": "SrS4O13", "space_group": "C2/c", "property": "Bader charges", "method": {"name": "r²SCAN, with Bader's analysis of the density", "program": "our DFT code", "known_error": "In our tests on over 100 crystals, our DFT code's and VASP's mean charges of an element differed by 0.01 e in the median, and by about 0.3 e at most, in perchlorates, where our DFT code's match a calculation with all the electrons."}, "notes": ["Sites are numbered by element in the order of the structure's list, and are given only where an element's atoms differ by 0.05 e or more.", "A Bader charge is not an oxidation state: in a salt it's usually smaller, and in an alloy it also counts how the atoms share the space.", "Our own script averages the atoms' charges, and gives any maximum of the density on a bond between two like atoms of a non-metal or metalloid to those atoms.", "The remaining notes are on the crystal's structure and ground state.", "The gap in r²SCAN is typically 20 to 30% too narrow, by our tests."], "structure": {"cell": {"a": 9.079, "b": 11.556, "c": 9.392, "beta": 98.34}, "sites": [["Sr", "4e", 0, 0.1926, 0.25], ["S", "8f", 0.1006, 0.3307, 0.8845], ["S", "8f", 0.2389, 0.0534, 0.5778], ["O", "4e", 0, 0.6045, 0.25], ["O", "8f", 0.006, 0.2611, 0.9577], ["O", "8f", 0.1254, 0.0072, 0.1388], ["O", "8f", 0.1456, 0.4373, 0.9756], ["O", "8f", 0.1537, 0.3837, 0.3256], ["O", "8f", 0.1987, 0.1017, 0.4371], ["O", "8f", 0.2223, 0.2775, 0.8298]], "relaxed_in": "r²SCAN", "starting_structure": "a guess, made by putting other elements into another crystal's structure, and relaxing or resizing it with learned potentials"}, "values": {"mean_charges_e": {"Sr": 1.79, "S": 3.93, "O": -1.35}, "charges_of_unlike_sites_e": {"S1": 3.98, "S2": 3.88, "O1": -1.28, "O2": -1.37, "O3": -1.37, "O4": -1.24, "O5": -1.37, "O6": -1.38, "O7": -1.38}, "mean_basin_volumes_Å3": {"Sr": 17.0, "S": 4.0, "O": 15.9}}, "ground_state": {"method": "r²SCAN", "program": "our DFT code", "energy_above_hull_meV_per_atom": 0, "magnetic_order": "none"}, "run_times": {"this_property": ["Our DFT code, r²SCAN single point with Bader charges (36 atoms, 100 k-points): 23 s on 16 vCPUs (AMD EPYC)."]}}